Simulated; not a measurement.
{"series": "Diffusion of Co along the Σ9 (221)[1-10] symmetric tilt boundary of metals", "what_changes": "the host", "about": "These values are gathered from the members' own records, and the series may have further members that aren't given here. A pair of members is compared in the methods that have both. The methods disagree on it if two put it in opposite orders, each by more than any stated margin, and it's otherwise too close to tell if one is within that margin. Signs are counted likewise. A percentage is null where the mean size is within the margin. Agreement between methods doesn't show that they're right.", "quantities": [{"quantity": "activation energy in the easiest direction, in eV", "methods_and_checks": ["r²SCAN forms and saddles in the DFT code, from a learned potential's search, with the other methods as single points on those structures, scaled to their own lattices. They're at 0 K, with one defect in a small periodic cell. Each activation energy counts from the lowest state in its own cell, so a boundary that binds the mover can have a higher one than the crystal and still carry more. H, B, C, N and O were made to travel only as interstitials. This sort missed its lab check, of activation energies in metals. Differences between guests in one metal were off by 0.41 eV, or 148% of their measured size. Differences between metals' self-diffusion were off by 0.50 eV, or 54% of their measured size. Most guests' measurements are of the triple product, which includes segregation, and were compared with the route's top over the guest in the perfect crystal. The median of three of our higher-energy boundaries stood for a polycrystal. Each was taken in its easiest direction, though a real polycrystal needs the harder ones too."], "members": [{"member": "Cu (fcc)", "r²SCAN": 1.04, "PBEsol": 1.16, "RPBE": 0.94}, {"member": "Rh (fcc)", "r²SCAN": 1.76, "PBEsol": 1.93, "RPBE": 1.67}, {"member": "Ir (fcc)", "r²SCAN": 2.49, "PBEsol": 2.48, "RPBE": 2.31}], "agreement": {"margin": 0.05, "PBEsol against r²SCAN": {"on_each_member's_sign": {"agree": 3, "disagree": 0}, "on_each_pair's_order": {"agree": 3, "disagree": 0}, "mean_difference": 0.0933, "mean_absolute_difference_as_percent_of_the_mean_size": 5.7, "mean_absolute_difference_in_changes_between_members_as_percent_of_their_mean_size": 12.4}, "RPBE against r²SCAN": {"on_each_member's_sign": {"agree": 3, "disagree": 0}, "on_each_pair's_order": {"agree": 3, "disagree": 0}, "mean_difference": -0.123, "mean_absolute_difference_as_percent_of_the_mean_size": 7.0, "mean_absolute_difference_in_changes_between_members_as_percent_of_their_mean_size": 6.2}}}, {"quantity": "segregation energy of the lowest state, in eV (negative where it's bound)", "methods_and_checks": ["r²SCAN forms and saddles in the DFT code, from a learned potential's search, with the other methods as single points on those structures, scaled to their own lattices. They're at 0 K, with one defect in a small periodic cell. Each activation energy counts from the lowest state in its own cell, so a boundary that binds the mover can have a higher one than the crystal and still carry more. H, B, C, N and O were made to travel only as interstitials. This sort missed its lab check, of activation energies in metals. Differences between guests in one metal were off by 0.41 eV, or 148% of their measured size. Differences between metals' self-diffusion were off by 0.50 eV, or 54% of their measured size. Most guests' measurements are of the triple product, which includes segregation, and were compared with the route's top over the guest in the perfect crystal. The median of three of our higher-energy boundaries stood for a polycrystal. Each was taken in its easiest direction, though a real polycrystal needs the harder ones too."], "members": [{"member": "Cu (fcc)", "r²SCAN": 0.0, "PBEsol": -0.01, "RPBE": -0.01}, {"member": "Rh (fcc)", "r²SCAN": -0.09, "PBEsol": -0.17, "RPBE": -0.11}, {"member": "Ir (fcc)", "r²SCAN": -0.11, "PBEsol": -0.14, "RPBE": -0.11}], "agreement": {"margin": 0.05, "PBEsol against r²SCAN": {"on_each_member's_sign": {"agree": 2, "disagree": 0, "too_close_to_tell": 1}, "on_each_pair's_order": {"agree": 2, "disagree": 0, "too_close_to_tell": 1}, "mean_difference": -0.04, "mean_absolute_difference_as_percent_of_the_mean_size": 60.0, "mean_absolute_difference_in_changes_between_members_as_percent_of_their_mean_size": 63.6}, "RPBE against r²SCAN": {"on_each_member's_sign": {"agree": 2, "disagree": 0, "too_close_to_tell": 1}, "on_each_pair's_order": {"agree": 2, "disagree": 0, "too_close_to_tell": 1}, "mean_difference": -0.01, "mean_absolute_difference_as_percent_of_the_mean_size": 15.0, "mean_absolute_difference_in_changes_between_members_as_percent_of_their_mean_size": 18.2}}}, {"quantity": "activation energy in the easiest direction less the perfect crystal's, in eV", "methods_and_checks": ["r²SCAN forms and saddles in the DFT code, from a learned potential's search, with the other methods as single points on those structures, scaled to their own lattices. They're at 0 K, with one defect in a small periodic cell. Each activation energy counts from the lowest state in its own cell, so a boundary that binds the mover can have a higher one than the crystal and still carry more. H, B, C, N and O were made to travel only as interstitials. This sort missed its lab check, of activation energies in metals. Differences between guests in one metal were off by 0.41 eV, or 148% of their measured size. Differences between metals' self-diffusion were off by 0.50 eV, or 54% of their measured size. Most guests' measurements are of the triple product, which includes segregation, and were compared with the route's top over the guest in the perfect crystal. The median of three of our higher-energy boundaries stood for a polycrystal. Each was taken in its easiest direction, though a real polycrystal needs the harder ones too."], "members": [{"member": "Cu (fcc)", "r²SCAN": -0.94, "PBEsol": -1.2, "RPBE": -0.91}, {"member": "Rh (fcc)", "r²SCAN": -1.68, "PBEsol": -1.85, "RPBE": -1.54}, {"member": "Ir (fcc)", "r²SCAN": -1.58, "PBEsol": -1.88, "RPBE": -1.5}], "agreement": {"margin": 0.05, "PBEsol against r²SCAN": {"on_each_member's_sign": {"agree": 3, "disagree": 0}, "on_each_pair's_order": {"agree": 2, "disagree": 0, "too_close_to_tell": 1}, "mean_difference": -0.243, "mean_absolute_difference_as_percent_of_the_mean_size": 17.4, "mean_absolute_difference_in_changes_between_members_as_percent_of_their_mean_size": 17.6}, "RPBE against r²SCAN": {"on_each_member's_sign": {"agree": 3, "disagree": 0}, "on_each_pair's_order": {"agree": 2, "disagree": 0, "too_close_to_tell": 1}, "mean_difference": 0.0833, "mean_absolute_difference_as_percent_of_the_mean_size": 6.0, "mean_absolute_difference_in_changes_between_members_as_percent_of_their_mean_size": 14.9}}}, {"quantity": "activation energy of that mover's dilute flux in the easiest direction less the perfect crystal's, in eV (with the segregation energy counted)", "methods_and_checks": ["r²SCAN forms and saddles in the DFT code, from a learned potential's search, with the other methods as single points on those structures, scaled to their own lattices. They're at 0 K, with one defect in a small periodic cell. Each activation energy counts from the lowest state in its own cell, so a boundary that binds the mover can have a higher one than the crystal and still carry more. H, B, C, N and O were made to travel only as interstitials. This sort missed its lab check, of activation energies in metals. Differences between guests in one metal were off by 0.41 eV, or 148% of their measured size. Differences between metals' self-diffusion were off by 0.50 eV, or 54% of their measured size. Most guests' measurements are of the triple product, which includes segregation, and were compared with the route's top over the guest in the perfect crystal. The median of three of our higher-energy boundaries stood for a polycrystal. Each was taken in its easiest direction, though a real polycrystal needs the harder ones too."], "members": [{"member": "Cu (fcc)", "r²SCAN": -0.94, "PBEsol": -1.2, "RPBE": -0.92}, {"member": "Rh (fcc)", "r²SCAN": -1.77, "PBEsol": -2.03, "RPBE": -1.65}, {"member": "Ir (fcc)", "r²SCAN": -1.69, "PBEsol": -2.02, "RPBE": -1.61}], "agreement": {"margin": 0.05, "PBEsol against r²SCAN": {"on_each_member's_sign": {"agree": 3, "disagree": 0}, "on_each_pair's_order": {"agree": 2, "disagree": 0, "too_close_to_tell": 1}, "mean_difference": -0.283, "mean_absolute_difference_as_percent_of_the_mean_size": 19.3, "mean_absolute_difference_in_changes_between_members_as_percent_of_their_mean_size": 8.4}, "RPBE against r²SCAN": {"on_each_member's_sign": {"agree": 3, "disagree": 0}, "on_each_pair's_order": {"agree": 2, "disagree": 0, "too_close_to_tell": 1}, "mean_difference": 0.0733, "mean_absolute_difference_as_percent_of_the_mean_size": 5.0, "mean_absolute_difference_in_changes_between_members_as_percent_of_their_mean_size": 12.0}}}]}